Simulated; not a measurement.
{"title": "Diffusion of Be through IrO₂, as an interstitial", "series": ["Be in conducting borides, oxides and phosphides, between the sites", "Guests in IrO₂, between the sites"], "method": "Plane-wave PAW DFT in our DFT code, in a neutral periodic cell of the ideal crystal, of fixed size, at 0 K, with no zero-point energy or spin–orbit coupling. The learned potential PET-MAD-S 1.6 proposed starting structures, and gives none of the values. r²SCAN relaxed them with quicker settings: a 2×2×2 k-mesh, a smearing of 0.2 eV, coarser grids, larger cores for a host's late metals, and plane waves that fade out around 390 eV. r²SCAN's energies are single points at those structures, on a 5×5×5 mesh (interpolated from a coarser one) with that cutoff at 570 eV and a search for lower electronic and magnetic states, and are extrapolated from a smearing of 0.1 eV to none. PBEsol, RPBE and optB86b-vdW gave single points on the coarse mesh, with spin only where r²SCAN has moments and with those structures stretched to each one's own lattice, and take r²SCAN's correction for the mesh.", "search": "The potential found 9 forms and tried 14 paths between them. r²SCAN then made 8 relaxations, screened the saddles that could matter by single points, and made 3 climbing-image elastic bands, from bent starts. No saddle's vibrations were calculated. The search lets the guest push out a host atom that stays near, but adds no other defect to the ideal crystal. This is diffusion through the perfect lattice, while in a real film grain boundaries are often much faster.", "definitions": "The migration barrier is the highest saddle of the lowest path found on which the guest can travel without end, over the defect's lowest form. The highest saddle over the guest's own element is the solution energy plus the barrier. The guest comes from hexagonal close-packed Be. A relaxation volume is by how much the defect would swell the crystal at a fixed shape (which the bulk modulus also assumes), and directions are on the conventional cell's three axes.", "known_errors": "Interstitials' barriers in compounds haven't been checked against measurements. In tests, a final mesh 1.6 times as dense moved 9 barriers by 0.01 eV on average (0.4% of their size, and 0.03 eV at most), and 21 vacancies' formation energies by 0.03 eV on average (1.4% of their size, and 0.13 eV at most). Cells of twice the size moved 14 barriers by 0.09 eV on average (3.0% of their size, and 0.39 eV at most), and 12 vacancies' formation energies by 0.07 eV on average (2.3% of their size, and 0.29 eV at most). VASP in our DFT code's place moved 7 barriers by 0.01 eV on average (0.3% of their size, and 0.02 eV at most), and 4 vacancies' formation energies by 0.01 eV on average (0.3% of their size, and 0.02 eV at most). The search can miss a lower path or form. Of 53 routes that a test searched again, twice as hard and with other potentials, 4 ended with a saddle or a resting form over 0.1 eV lower, and 2 with one that much higher, by up to 23% of the barrier. ", "host": {"name": "IrO₂", "structure": "rutile", "space_group": "P4_2/mnm (136)", "r²SCAN lattice constants, Å": [4.488, 4.488, 3.161], "r²SCAN bulk modulus, GPa": 305, "supercell": "144 sites, at least 12.69 Å from their images", "formation energy, eV per atom": {"r²SCAN": -0.95, "PBEsol": -0.88, "RPBE": -0.61, "optB86b-vdW": -0.95}, "r²SCAN mean Bader charges, e": {"Ir": 1.86, "O": -0.93}, "r²SCAN chemical potentials, in eV from the pure elements'": {"Ir-rich": {"Ir": 0.0, "O": -1.43}, "O-rich": {"Ir": -2.86, "O": 0.0}}}, "values": {"migration barrier, eV": {"r²SCAN": 1.0, "PBEsol": 0.93, "RPBE": 0.91, "optB86b-vdW": 0.95}, "solution energy, eV": {"r²SCAN": -2.05, "PBEsol": -1.54, "RPBE": -1.65, "optB86b-vdW": -1.75}, "highest saddle over the guest's own element, eV": {"r²SCAN": -1.05, "PBEsol": -0.6, "RPBE": -0.73, "optB86b-vdW": -0.8}, "directions": "That barrier is for travel along [0 0 1] or any equivalent.", "migration barrier in all three dimensions, eV": {"r²SCAN": 2.38, "PBEsol": 2.27, "RPBE": 2.17, "optB86b-vdW": 2.29}, "agreement": "r²SCAN, PBEsol, RPBE and optB86b-vdW put the migration barrier from 0.91 to 1.00 eV, a spread of 9% of r²SCAN's value."}, "rates": {"about": "Each is log₁₀ of a rate in s⁻¹, as ν exp(−E/kT) with that functional's energy. ν is 15 THz, the frequency in a sine-shaped well of the limiting hop's r²SCAN height, length and mass. That leaves out the entropy and the number of equivalent hops, which can add two or more decades, and an error of 0.1 eV is 0.75 decades at 400 °C.", "one interstitial's passages over the highest saddle": {"100 °C": {"r²SCAN": -0.4, "PBEsol": 0.6, "RPBE": 0.8, "optB86b-vdW": 0.4}, "400 °C": {"r²SCAN": 5.7, "PBEsol": 6.2, "RPBE": 6.3, "optB86b-vdW": 6.1}, "800 °C": {"r²SCAN": 8.5, "PBEsol": 8.8, "RPBE": 8.9, "optB86b-vdW": 8.7}}}, "the lowest form, in r²SCAN": {"form": "The guest lies off the sites, 1.81 Å from the nearest.", "guest's nearest atoms' distances, Å": {"O": [1.64, 1.64, 1.64, 1.64]}, "guest's Bader charge, e": 1.75, "guest's Bader volume, Å³": 1.3, "guest's moment, μB": 0.0, "relaxation volume, Å³": 7.0, "atoms around the guest (x y z from it, Å)": "O 1.24 -0.75 0.77; O -0.75 -1.24 -0.77; O 0.75 1.24 -0.77; O -1.24 0.75 0.77; Ir 2.34 -0.02 -0.82; Ir -0.02 -2.34 0.82; Ir -2.34 0.02 -0.82; Ir 0.02 2.34 0.82; O 0.88 1.44 2.39; O -0.88 -1.44 2.39; O 1.44 -0.88 -2.39; O -1.44 0.88 -2.39; Ir 2.24 0.03 2.38; Ir -2.24 -0.03 2.38; Ir 0.03 -2.24 -2.38; Ir -0.03 2.24 -2.38; O 3.12 0.86 0.79; O -3.12 -0.86 0.79; O 0.86 -3.12 -0.79; O -0.86 3.12 -0.79"}, "the highest saddle, in r²SCAN": {"on a hop in which": "the guest moves 1.58 Å", "guest's nearest atoms' distances, Å": {"O": [1.54, 1.55]}, "guest's Bader charge, e": 1.75, "guest's Bader volume, Å³": 1.5, "guest's moment, μB": 0.0, "relaxation volume, Å³": 7.4, "atoms around the guest (x y z from it, Å)": "O -1.17 -1.01 0.00; O 1.43 0.59 0.00; O -0.66 1.13 1.55; O -0.66 1.13 -1.55; Ir 0.13 2.19 0.00; O 1.01 -1.60 -1.58; O 1.01 -1.60 1.58; Ir 0.18 -2.53 0.00; Ir -2.16 -0.20 1.61; Ir -2.16 -0.20 -1.61; Ir 2.42 -0.22 -1.61; Ir 2.42 -0.22 1.61; O -2.99 0.65 0.00; O 3.26 -1.06 0.00"}, "path": {"about": "Energies here are r²SCAN's with the quicker settings, over form A, which is the lowest with the final ones. These hops can be repeated without end, and each round advances the guest by 1.58 Å along [0 0 1] on average.", "forms": {"A": {"energy, eV": 0.0, "form": "The guest lies off the sites, 1.81 Å from the nearest."}}, "hops": [{"from": "A", "to": "A", "in which": "the guest moves 1.58 Å", "top, eV": 1.0}]}, "run_times": ["r²SCAN relaxation of the perfect supercell, in our DFT code (144 atoms): 59 s on 16 vCPUs (AMD EPYC).", "r²SCAN single points at the full cutoff, on the fine mesh with a search for lower electronic states, and on the coarse mesh, in our DFT code (144 atoms): 539 s on 32 vCPUs (AMD EPYC).", "single points in PBEsol, RPBE, optB86b-vdW, in our DFT code (144 atoms): 159 s on 8 vCPUs (AMD EPYC).", "relaxations of a reference crystal or molecule in each functional, in our DFT code, 8 runs (1 to 6 atoms): 8 to 46 s each on 8 vCPUs (AMD EPYC).", "a search for forms and paths with the learned potential PET-MAD-S 1.6, which only proposes structures (145 atoms): 617 s on 8 vCPUs (AMD EPYC).", "a stretch of the search for the lowest path, which is many r²SCAN relaxations and elastic bands, in our DFT code (145 atoms): 77 s on one H100.", "r²SCAN single points at the full cutoff, on the fine mesh with a search for lower electronic states, and on the coarse mesh, in our DFT code, 3 runs (145 atoms): 49 to 53 s each on one H100.", "single points in PBEsol, RPBE, optB86b-vdW, in our DFT code (145 atoms): 24 s on one H100."]}